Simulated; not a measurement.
{"series": "On the (110) face of a rutile dioxide, BCl₃ converts the oxide: a metal atom leaves with Cl ligands, and the rest of the reagent stays", "what_changes": "the compound", "about": "These values are gathered from the members' own records, and the series may have further members that aren't given here. A pair of members is compared in the methods that have both. The methods disagree on it if two put it in opposite orders, each by more than any stated margin, and it's otherwise too close to tell if one is within that margin. Signs are counted likewise. A percentage is null where the mean size is within the margin. Agreement between methods doesn't show that they're right.", "quantities": [{"quantity": "the energy of the conversion, in eV", "methods_and_checks": ["A model of a step in thermal atomic layer etching. Materials and reagents are varied systematically, so this pair needn't be a known or workable etch. Each value is the energy of its equation's right side less the left, so a large positive one is a very unfavourable step. What isn't in square brackets is a gas. Each gas is the one written molecule, though some would condense or form dimers, as those of Al and Ga do strongly. A conversion counts from the free reagent and the bare surface, so it includes the binding of all that stays. The merely adsorbed reagent may lie far lower, so a negative value doesn't show that the oxide is etched. Plane-wave PAW DFT, with no zero-point terms. Learned potentials proposed the structures, r²SCAN+rVV10 converged them, and any other method is a single point on those. RPBE has no dispersion term, so can put a state that dispersion binds, as it does a large adsorbed molecule, far too high. This sort of step hasn't been checked against measurements on surfaces. With two or more ligands on the atom, one search alone can miss a far lower form. "], "members": [{"member": "GeO₂", "note": "[surface] + 2 BCl₃ → [converted surface, 2 Cl] + GeCl₄. Its own record lists a doubt.", "r²SCAN+rVV10": -2.78, "HSE06-D3(BJ)": -2.82, "rev-vdW-DF2": -2.8, "RPBE": -1.97, "ωB97M-V": -3.02}, {"member": "SnO₂", "note": "[surface] + 2 BCl₃ → [converted surface, 2 Cl] + SnCl₄. Its own record lists a doubt.", "r²SCAN+rVV10": -4.03, "HSE06-D3(BJ)": -4.08, "rev-vdW-DF2": -3.88, "RPBE": -2.99, "ωB97M-V": -4.4}], "agreement": {"margin": 0.03, "all methods but RPBE": {"on_each_member's_sign": {"agree": 2, "disagree": 0}, "on_each_pair's_order": {"agree": 1, "disagree": 0}}, "all methods": {"on_each_member's_sign": {"agree": 2, "disagree": 0}, "on_each_pair's_order": {"agree": 1, "disagree": 0}}, "HSE06-D3(BJ) against r²SCAN+rVV10": {"on_each_member's_sign": {"agree": 2, "disagree": 0}, "on_each_pair's_order": {"agree": 1, "disagree": 0}, "mean_difference": -0.045, "mean_absolute_difference_as_percent_of_the_mean_size": 1.3, "mean_absolute_difference_in_changes_between_members_as_percent_of_their_mean_size": 0.8}, "rev-vdW-DF2 against r²SCAN+rVV10": {"on_each_member's_sign": {"agree": 2, "disagree": 0}, "on_each_pair's_order": {"agree": 1, "disagree": 0}, "mean_difference": 0.065, "mean_absolute_difference_as_percent_of_the_mean_size": 2.5, "mean_absolute_difference_in_changes_between_members_as_percent_of_their_mean_size": 13.6}, "ωB97M-V against r²SCAN+rVV10": {"on_each_member's_sign": {"agree": 2, "disagree": 0}, "on_each_pair's_order": {"agree": 1, "disagree": 0}, "mean_difference": -0.305, "mean_absolute_difference_as_percent_of_the_mean_size": 9.0, "mean_absolute_difference_in_changes_between_members_as_percent_of_their_mean_size": 10.4}, "RPBE against r²SCAN+rVV10": {"on_each_member's_sign": {"agree": 2, "disagree": 0}, "on_each_pair's_order": {"agree": 1, "disagree": 0}, "mean_difference": 0.925, "mean_absolute_difference_as_percent_of_the_mean_size": 27.2, "mean_absolute_difference_in_changes_between_members_as_percent_of_their_mean_size": 18.4}}}]}